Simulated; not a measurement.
{"property": "ideal tensile strength", "host": "Ru", "host_structure": "hcp", "load": "tension along [0 0 0 1]", "guest": "Mo on 1 of 16 Ru sites", "cell": "Ru15Mo", "series": ["The ideal strength of hcp Ru in tension along [0 0 0 1], with a guest on 1 of 16 Ru sites", "The ideal strength of hcp Ru in tension along [0 0 0 1], by its share of Mo on Ru sites"], "definition": "The crystal is stretched along [0 0 0 1], which is z, with its atoms and the other five stresses relaxed. The x axis is along [2 -1 -1 0]. The guests form an ordered, neutral superlattice, whether or not so much would dissolve. Its planes of guests can set the peak, so a random solution's strength may be quite different. The ideal strength is the first peak of the true stress against the engineering strain, along a path that keeps the cell's periodicity and the symmetry that the load leaves. It is an upper bound for a crystal with no defects, and real ones usually fail far below it.", "method": "r²SCAN, PBEsol and RPBE each relaxed the crystal and followed its own path, in VASP 6.6.1 (a patched build), in a cell of 16 atoms with 486 k-points and Methfessel–Paxton smearing of 0.2 eV. All values are from plane waves to 600 eV and the PAW datasets Ru_sv_GW and Mo_sv_GW. Stresses were corrected for the basis's Pulay stress. An optimiser of ours relaxed whatever the load's symmetry leaves free, until what was left should change the stress by about 1% or 0.02 GPa, though a point, even the peak, can be some 6% high where the crystal is about to give way. The highest point was then nudged, within that symmetry, and relaxed again more tightly. A fall of under 2% or 0.12 GPa isn't counted as a peak. The peak is the highest calculated point, so its strain can be off by half a step, and its stress can be about 2% low. The runs had no spin, and at the highest stress a start from parallel moments found no lower state. With no load, the cell was also relaxed from a shake, which found nothing over 0.015 eV lower. The pure host that it's compared with was followed in the same supercell, with only the symmetry of the guest's site, so that it too can give way by a soft phonon that those allow. The pure host's path, on its own usual k-mesh, was tested near its highest stress, and further back if it was unstable there. The test took the phonons by finite displacements (Phonopy), at the 18 wavevectors of a supercell of 36 atoms with 216 k-points, and long waves in every direction from the elastic constants under that stress. It misses instabilities at other wavevectors, and any that has healed by that strain. Wavevectors are in the conventional cell's reciprocal vectors. There is no spin–orbit coupling, zero-point motion or temperature.", "known_errors": "Values of this sort haven't been checked against measurements. In a sample of cases, a finer k-mesh with less smearing moved most peaks by under 1%, but several metals' by up to 7%. Where a curve pauses, the mesh can also decide whether that pause counts as the first peak, and so change the value severalfold. Single points in a second code, our DFT code, on the same structures gave most peak stresses within 2%, and all over 1 GPa within 6%. A metal's first slope is less certain than its peak. In tests of a metal with a guest, the finer mesh moved changes from the pure host of under 20% by up to 2 percentage points, so a smaller change means little.", "peak_stress_GPa": {"r2SCAN": 44.3, "PBEsol": 45.9, "RPBE": 39.2}, "strain_at_the_peak_percent": {"r2SCAN": 11.0, "PBEsol": 11.2, "RPBE": 11.2}, "how_the_path_ends": {"r2SCAN, PBEsol and RPBE": "The stress passes through a smooth peak."}, "earlier_instability": "Whether a distortion that the path forbids sets in earlier wasn't tested. In r²SCAN, in the pure host, the path becomes unstable at about 7.2% strain and 34.7 GPa, which is 65% of its highest stress of 53.2 in its own cell, by a soft phonon at q = (0, 0.333, 0). So the guest's cell may not reach its peak either.", "pure_host_peak_stress_on_the_same_k_points_GPa": {"r2SCAN": 45.5, "PBEsol": 47.7, "RPBE": 39.8}, "agreement_on_the_change": "A method is within 2 percentage points of zero, so the sign is unsure. The methods span 2 percentage points, or 77% of their mean size.", "unstrained_crystal": {"space_group": "P-6m2 (187)", "conventional_cell_to_which_the_indices_refer_as_a_mean_over_the_supercell": {"r2SCAN": {"a_ang": 2.71, "c_ang": 4.278, "gamma": 120.0}, "PBEsol": {"a_ang": 2.698, "c_ang": 4.264, "gamma": 120.0}, "RPBE": {"a_ang": 2.741, "c_ang": 4.328, "gamma": 120.0}}, "volume_that_the_guest_adds_good_to_about_1_r2SCAN_ang3": 1.9, "structure_r2SCAN": {"cell_ang": [[5.42, 0.0, 0.0], [-2.71, 4.694, 0.0], [0.0, 0.0, 8.556]], "atoms_ang": ["Ru 1.365 0.777 3.222", "Ru 0.000 1.565 5.348", "Ru 1.365 0.777 7.473", "Ru -1.368 3.904 1.070", "Ru 0.000 3.141 3.222", "Ru -1.375 3.900 5.348", "Ru 0.000 3.141 7.473", "Ru 2.710 1.580 1.070", "Ru 4.055 0.777 3.222", "Ru 2.710 1.588 5.348", "Ru 4.055 0.777 7.473", "Ru 1.368 3.904 1.070", "Ru 2.710 3.129 3.204", "Ru 1.375 3.900 5.348", "Ru 2.710 3.129 7.491", "Mo 0.000 1.565 1.070"]}}, "path_r2SCAN": {"columns": ["strain_percent", "stress_GPa", "energy_meV_per_atom", "volume_change_percent", "strain_along_x_percent", "strain_along_y_percent", "the_Ru–Ru_bond_that_stretches_most_ang"], "rows": ["0.0 | 0.0 | 0.0 | 0.0 | 0.0 | 0.0 | 2.641", "1.0 | 5.75 | 2.4 | 0.5 | -0.2 | -0.2 | 2.656", "2.5 | 13.8 | 14.7 | 1.4 | -0.5 | -0.5 | 2.68", "5.0 | 25.6 | 56.1 | 2.9 | -1.0 | -1.0 | 2.722", "7.5 | 35.5 | 119.6 | 4.6 | -1.4 | -1.4 | 2.765", "8.8 | 39.6 | 158.3 | 5.4 | -1.5 | -1.5 | 2.787", "10.0 | 43.2 | 200.8 | 6.3 | -1.7 | -1.7 | 2.808", "11.0 | 44.3 | 236.4 | 6.9 | -1.9 | -1.9 | 2.876", "11.4 | 43.9 | 249.7 | 7.0 | -2.0 | -2.0 | 2.912", "11.8 | 43.4 | 263.4 | 7.2 | -2.0 | -2.0 | 2.924", "12.5 | 42.0 | 289.2 | 7.5 | -2.2 | -2.2 | 3.006"]}, "path_PBEsol_strain_percent_and_stress_GPa": "0.0 0.0; 1.0 5.9; 2.5 14.2; 5.0 26.3; 7.5 36.6; 10.0 44.5; 10.6 45.3; 11.2 45.9; 12.5 44.6", "path_RPBE_strain_percent_and_stress_GPa": "0.0 0.0; 1.0 5.11; 2.5 12.3; 5.0 22.8; 7.5 31.5; 10.0 38.3; 10.6 39.2; 11.2 39.2; 12.5 38.5; 15.0 35.6", "at_the_highest_stress_r2SCAN": {"space_group": "P-6m2 (187)", "stresses_xx_yy_zz_yz_xz_xy_GPa_tension_positive": [0.09, 0.09, 44.3, 0.0, 0.0, 0.0], "bonds_in_the_cell_with_their_lengths_unstrained_and_here_ang": ["6 Ru–Ru: 2.64 to 2.88", "12 Ru–Ru: 2.66 to 2.88", "6 Ru–Mo: 2.67 to 2.89", "18 Ru–Ru: 2.64 to 2.77", "6 Ru–Ru: 2.65 to 2.78", "3 Ru–Ru: 2.68 to 2.65", "3 Ru–Ru: 2.67 to 2.64", "3 more sets", "6 Ru–Ru: 2.73 to 2.67", "3 Ru–Ru: 2.75 to 2.68", "3 Ru–Ru: 2.74 to 2.67"], "structure": {"cell_ang": [[5.318, 0.0, 0.0], [-2.659, 4.606, 0.0], [0.0, 0.0, 9.498]], "atoms_ang": ["Ru 1.335 0.764 3.628", "Ru 0.000 1.535 5.936", "Ru 1.335 0.764 8.244", "Ru -1.336 3.835 1.187", "Ru 0.000 3.077 3.628", "Ru -1.341 3.832 5.936", "Ru 0.000 3.077 8.244", "Ru 2.659 1.543 1.187", "Ru 3.983 0.764 3.628", "Ru 2.659 1.548 5.936", "Ru 3.983 0.764 8.244", "Ru 1.336 3.835 1.187", "Ru 2.659 3.071 3.496", "Ru 1.341 3.832 5.936", "Ru 2.659 3.071 8.376", "Mo 0.000 1.535 1.187"]}}, "run_times": ["r²SCAN relaxation of the crystal, in VASP, 2 runs (2 atoms): 38 to 491 s each on 16 vCPUs (AMD EPYC).", "r²SCAN relaxations of the crystal with its guest, in VASP (16 atoms): 3,775 s on 32 vCPUs (AMD EPYC).", "r²SCAN relaxations along the path, in VASP, 13 runs (16 atoms): 1,295 to 3,068 s each on 32 vCPUs (AMD EPYC, Intel Xeon).", "r²SCAN relaxations along the path, in VASP (2 atoms): 994 s on 16 vCPUs (AMD EPYC).", "r²SCAN phonons and stiffness of the unstrained crystal, in VASP (36 atoms): 9,406 s on 32 vCPUs (AMD EPYC).", "r²SCAN phonons and stiffness of the strained crystal, in VASP, 4 runs (36 atoms): 5,567 to 13,178 s each on 32 vCPUs (AMD EPYC, Intel Xeon).", "r²SCAN relaxation of the crystal, in VASP (16 atoms): 401 s on 32 vCPUs (Intel Xeon).", "r²SCAN single point at the peak, and a trial of moments, in VASP (16 atoms): 2,258 s on 32 vCPUs (AMD EPYC).", "PBEsol relaxation of the crystal, in VASP, 2 runs (16 atoms): 425 to 664 s each on 32 vCPUs (AMD EPYC).", "PBEsol relaxations along the path, in VASP, 9 runs (16 atoms): 350 to 2,275 s each on 32 vCPUs (AMD EPYC).", "RPBE relaxation of the crystal, in VASP, 2 runs (16 atoms): 313 to 497 s each on 32 vCPUs (AMD EPYC).", "RPBE relaxations along the path, in VASP, 9 runs (16 atoms): 1,300 to 1,871 s each on 32 vCPUs (AMD EPYC, Intel Xeon)."]}